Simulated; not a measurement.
{"formula": "MgAuIn2", "space_group": "Cmcm", "property": "Bader charges", "method": {"name": "r²SCAN, with Bader's analysis of the density", "program": "our DFT code", "known_error": "In our tests on over 100 crystals, our DFT code's and VASP's mean charges of an element differed by 0.01 e in the median, and by about 0.3 e at most, in perchlorates, where our DFT code's match a calculation with all the electrons."}, "notes": ["A Bader charge is not an oxidation state: in a salt it's usually smaller, and in an alloy it also counts how the atoms share the space.", "Our own script averages the atoms' charges, and gives any maximum of the density on a bond between two like atoms of a non-metal or metalloid to those atoms.", "Electrons between the atoms, as in an electride, count as an atom's unless the density has a maximum there.", "The values leave out spin–orbit coupling."], "structure": {"cell": {"a": 4.18, "b": 9.925, "c": 8.448}, "sites": [["Mg", "4c", 0, 0.068, 0.25], ["Au", "4c", 0, 0.7805, 0.25], ["In", "8f", 0, 0.3614, 0.0459]], "relaxed_in": "r²SCAN", "starting_structure": "a guess, made by putting other elements into another crystal's structure, and relaxing or resizing it with learned potentials"}, "values": {"mean_charges_e": {"Mg": 1.53, "Au": -1.76, "In": 0.11}, "mean_basin_volumes_Å3": {"Mg": 8.1, "Au": 31.0, "In": 24.3}}, "ground_state": {"method": "r²SCAN", "program": "our DFT code", "energy_above_hull_meV_per_atom": 53, "magnetic_order": "none"}, "run_times": {"this_property": ["Our DFT code, r²SCAN single point with Bader charges (8 atoms, 576 k-points): 32 s on 4 vCPUs (AMD EPYC)."]}}